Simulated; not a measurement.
{"reaction": "MoCp2 + HOSiH2OSiH2OH → MoH(OSiH2OSiH2OH)Cp2", "site": "HOSiH2OSiH2OH stands for a pair of neighbouring silanols. The surface is silica.", "fragment": "MoCp2 is a fragment of the precursor MoH2Cp2, and the cost of making it is left out.", "what": "Oxidative addition. It breaks H–O, and makes Mo–H and Mo–O.", "abbreviations": {"Cp": "cyclopentadienyl, C5H5"}, "about": "In area-selective deposition, unwanted growth often starts at a few sites or flaws of the surface that should stay bare. This is one first reaction at such a site, of a precursor, a fragment of one, an inhibitor, a co-reactant or a by-product. The second reactant is a small molecule that stands for one site of a surface, and its other groups only cap the bonds that would go on into the solid. It's free in the gas, so it lacks the solid's stiffness, crowding and neighbouring sites, and a cap that bends round and binds can set a value or a trend. Each molecule is taken as a monomer, though some dimerise, as many of Al's do. The entropies and rates are those of two free molecules, so they don't give a chance of sticking to a surface. The reaction was listed by rule, so the same pair may react faster in another way, and its molecules may never have been made. A complex may be held by a cap, and needn't be the lowest. Formulas show which atoms were joined at the start, and no multiple bonds.", "method": {"program": "PySCF 2.15.1, in Gaussian basis sets with density fitting. Elements beyond Kr have scalar-relativistic core potentials, and lighter ones no relativity.", "search": "The learned potential OrbMol-v2 searched each molecule's shapes, conformers and spins. It sought the path from random guesses with the bonds half made, and by drawing the free molecules together, and followed each saddle down on both sides. Isomers of one complex are taken to interconvert freely.", "structures": "The lowest few forms of each molecule and the lowest path's saddles were relaxed in ωB97X-D3(BJ), in def2-TZVP with def2-SVP on C and H. So were that path's intermediates, and the reactants' complex and the deepest one where the potential binds them by over 34 kJ/mol, in one whole spin. That functional also gave the harmonic vibrations (by finite differences), the dipoles, the Mayer bond orders and the Hirshfeld charges, whose free atoms are spherical, spin-restricted Hartree–Fock ones.", "energies": "Single points on those structures in def2-TZVPD, with no counterpoise correction. ωB97M-V is the main method, and each molecule has the spin that is lowest in it. Open shells are unrestricted, and so is a singlet saddle, pair's complex or molecule with a partly filled d shell, where ωB97X-D3(BJ) finds that lower. Those states were tested for stability only in that functional, from which the others start. The d⁰ molecules of Cr, Ru and Os were tested too, unless a doubt says otherwise, but are taken as open shells only where all four functionals prefer that by 8 kJ/mol or more, since exact exchange favours it. Other singlet molecules are restricted and untested. r²SCAN has no exact exchange, and usually puts barriers too low. Spin–orbit coupling is left out, but for the levels of free O, OH and halogen atoms, which are from separate first-order PBE0 runs in our DFT code.", "thermal_terms": "Ideal gases at 1 bar, of rigid rotors with unscaled harmonic vibrations, each in one conformer. The entropy of modes under about 100 cm⁻¹ is damped by Grimme's formula. All the methods share these terms.", "rates": "Transition-state theory from the free reactants over each saddle, with Eckart's tunnelling. That is in series with their meeting, as hard spheres 5 Å across, and with the products' parting, by detailed balance with such a meeting (or for a single product, with its falling apart at kT/h). They're forward rates, in the limit of high pressure, with any complex in a steady state. An error of 10 kJ/mol changes one eightfold at 300 °C. The shared entropies' error can be tenfold too, and isn't in the spread."}, "known_errors": ["Against measurements on small molecules, ωB97M-V missed three of our five marks. Its reaction enthalpies are off by 7 kJ/mol on average (8%) in 27 cases with no transition metal, which passed, and by 20 (24%) in 14 with one, which missed. Its 16 rates of abstraction are off threefold on average, which passed. Its 12 other rates are off twentyfold, and their changes between like cases by 106%, which missed. The worst are its only two of transition metals: Ti(NMe2)4 with NH3 is ten million times too slow, for no known reason, and Fe(CO)4 with H2, which changes spin, 20,000 times too fast. Its 20 activation energies are off by 7 kJ/mol (42%), which missed. In that order CCSD(T), which lacks that Ti case, is off by 6%, 16%, elevenfold, eightfold and 21%. Four more cases have no calculated rate. Nearly all the rates are of silanes and germanes, and none is of Mo, W, Ru, Rh or Ir, nor of an exchange between centres, a silylation, an addition to an oxo or a transfer of O.", "In 47 random cases with a rate, most of them small, a separate search from other random starts gave one over ten times higher in 1 (2%), by 300,000 times, and over ten times lower in 2.", "DFT refines only the potential's lowest saddle for a stage, unless that fails. ", "No site's model was checked against a measurement on a surface. So a small difference between two sites may be chance."], "molecules": {"MoCp2": {"spin": "triplet", "other_spins_over_it_kJ_mol": {"singlet, as one determinant that mixes spins (⟨S²⟩ is 0.99 in ωB97M-V), so the pure spin's gap can be twice this": {"ωB97M-V": 22.6, "PW6B95-D3(BJ)": 20.4, "PBE0-D3(BJ)": 22.7, "r²SCAN-D4": 25.3}}, "charges_e": ["Mo +0.36"], "dipole_D": 0.05, "symmetry_number": 10}, "HOSiH2OSiH2OH": {"spin": "singlet", "reacting_bonds": ["H–O 0.97 Å, order 0.93"], "dipole_D": 2.44, "symmetry_number": 1}, "MoH(OSiH2OSiH2OH)Cp2": {"spin": "singlet", "reacting_bonds": ["Mo–H 1.66 Å, order 0.82", "Mo–O 2.07 Å, order 0.56"], "charges_e": ["Mo +0.51"], "dipole_D": 6.97, "symmetry_number": 1}}, "the_parted_bond_in_the_product": "H–O 2.44 Å, order 0.00", "reaction_enthalpy_at_298_K_kJ_mol": {"ωB97M-V": -122.0, "PW6B95-D3(BJ)": -133.7, "PBE0-D3(BJ)": -125.5, "r²SCAN-D4": -145.6, "range": "23.6 kJ/mol, 18% of their mean size", "signs": "agree"}, "of_which_zero_point_kJ_mol": 10.8, "reaction_entropy_at_298_K_J_mol_K": -220.0, "ωB97M-V_reaction_free_energy_at_1_bar_kJ_mol": {"100 °C": -39.7, "200 °C": -17.5, "300 °C": 4.8, "400 °C": 27.0}, "paths": [{"whole_spin": "singlet", "tries": 224, "path": "The lowest found. A lower one may exist.", "stages": [{"saddle_between": "the reactants' complex and the product, by descents on the potential, whose saddle is like this one", "imaginary_mode_cm-1": "1328i", "enthalpy_over_the_free_reactants_at_298_K_kJ_mol": {"ωB97M-V": 11.3, "PW6B95-D3(BJ)": -5.3, "PBE0-D3(BJ)": 0.1, "r²SCAN-D4": -14.7, "range": "26.0 kJ/mol, of values near zero", "signs": "differ"}, "of_which_zero_point_kJ_mol": 2.0, "entropy_at_298_K_J_mol_K": -224.5, "parting": ["H–O 1.24 Å, order 0.40"], "forming": ["Mo–H 1.78 Å, order 0.46", "Mo–O 2.21 Å, order 0.30"], "charge_on_the_first_reactants_atoms_e": 0.28, "structure_Å": "Mo 0.00 0.00 0.00; C -1.80 0.28 -1.29; H -2.65 0.90 -1.00; C -0.64 0.72 -2.01; H -0.45 1.73 -2.37; C 0.19 -0.42 -2.23; H 1.11 -0.45 -2.81; C -0.49 -1.55 -1.66; H -0.11 -2.57 -1.63; C -1.71 -1.14 -1.07; H -2.45 -1.78 -0.61; C 0.08 2.12 0.69; H 0.08 2.97 0.01; C -1.07 1.49 1.27; H -2.11 1.77 1.10; C -0.64 0.46 2.17; H -1.26 -0.15 2.82; C 0.78 0.47 2.12; H 1.42 -0.25 2.63; C 1.24 1.48 1.23; H 2.28 1.75 1.03; O 1.69 -1.39 0.33; H 1.71 -0.35 -0.35; Si 2.11 -2.90 -0.08; H 3.41 -3.22 0.57; H 2.24 -3.06 -1.55; O 0.96 -3.95 0.43; Si 0.04 -3.87 1.80; H 0.92 -3.37 2.89; H -0.47 -5.22 2.10; O -1.26 -2.90 1.61; H -1.07 -2.00 1.29"}]}, {"whole_spin": "triplet", "tries": 224, "path": "The lowest found. A lower one may exist.", "stages": [{"saddle_between": "the reactants' complex and the product, by descents in DFT", "imaginary_mode_cm-1": "692i", "enthalpy_over_the_free_reactants_at_298_K_kJ_mol": {"ωB97M-V": 70.5, "PW6B95-D3(BJ)": 61.0, "PBE0-D3(BJ)": 59.4, "r²SCAN-D4": 40.0, "range": "30.5 kJ/mol, 53% of their mean size", "signs": "agree"}, "of_which_zero_point_kJ_mol": -1.2, "entropy_at_298_K_J_mol_K": -198.6, "parting": ["H–O 1.62 Å, order 0.12"], "forming": ["Mo–H 1.70 Å, order 0.68", "Mo–O 2.93 Å, order 0.15"], "charge_on_the_first_reactants_atoms_e": 0.61, "spin_on_them": 1.89, "structure_Å": "Mo 0.00 0.00 0.00; C -1.69 -0.03 -1.56; H -2.52 0.67 -1.49; C -0.45 0.20 -2.23; H -0.18 1.11 -2.78; C 0.36 -0.95 -2.07; H 1.35 -1.12 -2.49; C -0.38 -1.90 -1.29; H -0.03 -2.89 -1.00; C -1.64 -1.33 -0.98; H -2.42 -1.80 -0.38; C 0.63 2.09 0.69; H 0.91 2.85 -0.03; C 1.50 1.15 1.31; H 2.58 1.07 1.19; C 0.71 0.34 2.18; H 1.08 -0.49 2.79; C -0.64 0.77 2.09; H -1.48 0.33 2.63; C -0.69 1.85 1.17; H -1.59 2.40 0.88; O 0.28 -2.83 1.99; H 1.02 -2.28 1.62; Si 0.46 -4.34 1.38; H -0.81 -4.77 0.74; H 0.81 -5.31 2.45; O 1.64 -4.31 0.25; Si 2.72 -3.09 -0.12; H 4.07 -3.57 0.28; H 2.69 -2.99 -1.61; O 2.28 -1.73 0.61; H 1.62 -0.48 -0.20"}], "lowest_complexes_found": [{"what": "the reactants' complex", "enthalpy_over_the_free_reactants_at_298_K_kJ_mol": {"ωB97M-V": -46.1, "PW6B95-D3(BJ)": -47.9, "PBE0-D3(BJ)": -50.6, "r²SCAN-D4": -49.4, "range": "4.5 kJ/mol, 9% of their mean size", "signs": "agree"}, "entropy_at_298_K_J_mol_K": -176.4, "parting": ["H–O 0.97 Å, order 0.89"], "forming": ["Mo–H 2.71 Å, order 0.05", "Mo–O 3.63 Å, order 0.00"], "charge_on_the_first_reactants_atoms_e": 0.14, "spin_on_them": 1.93}]}], "rates": {"whole_spin": "singlet", "°C": [100, 200, 300, 400], "log10_rate_constant_cm3_per_molecule_and_s": {"ωB97M-V": [-19.3, -18.9, -18.5, -18.3], "PW6B95-D3(BJ)": [-17.4, -17.3, -17.2, -17.1], "PBE0-D3(BJ)": [-17.9, -17.7, -17.6, -17.5], "r²SCAN-D4": [-16.0, -16.3, -16.4, -16.4], "range": [3.3, 2.6, 2.1, 1.9]}, "ωB97M-V_log10_chance_per_collision": [-9.7, -9.3, -9.0, -8.8], "ωB97M-V_limited_at_300_°C_by": "a saddle", "ωB97M-V_tunnelling_factor_at_the_highest_saddle": [2.7, 1.9, 1.5, 1.4]}, "doubts": ["Some of these results are doubtful; see the notes after them."], "notes_on_the_results": {"doubts": ["The proton passes straight from the first OH. ", "The rate is the singlet path's, which the reactants in their lowest spins can reach only by a change of spin. That crossing wasn't calculated, and can make it far slower.", "The triplet path, which the reactants enter with no crossing, gives a log10 rate constant of -22.9 at 300 °C in ωB97M-V, which is what would remain if they never crossed on the way in."]}, "run_times": ["search over shapes, conformers and spins, with the learned potential OrbMol-v2, 2 runs (11 to 21 atoms): 36 to 271 s each on 4 vCPUs (AMD EPYC, Intel Xeon).", "ωB97X-D3(BJ) relaxations and vibrations, and single points in four functionals, in PySCF, 2 runs (11 to 21 atoms): 267 to 5,452 s each on 8 vCPUs (AMD EPYC).", "search over shapes, conformers and spins, with the learned potential OrbMol-v2 (32 atoms): 400 s on 16 vCPUs (AMD EPYC).", "ωB97X-D3(BJ) relaxations and vibrations, and single points in four functionals, in PySCF (32 atoms): 5,970 s on 32 vCPUs (AMD EPYC).", "search for a reaction's path, with the learned potential OrbMol-v2, 4 runs (32 atoms): 977 to 2,592 s each on 16 vCPUs (AMD EPYC, Intel Xeon).", "ωB97X-D3(BJ) saddle search and vibrations, and single points in four functionals, in PySCF, 2 runs (32 atoms): 3,299 to 16,599 s each on 32 vCPUs (AMD EPYC).", "ωB97X-D3(BJ) relaxation of a complex, its vibrations, and single points in four functionals, in PySCF (32 atoms): 7,693 s on 32 vCPUs (AMD EPYC)."]}